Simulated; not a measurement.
{"material": "perovskite SrZrO₃ with 4 Hf for Zr in 8 formula units, with its cations in a quasi-random order, stress-free", "wanted": "its energy against competing phases", "series": ["perovskite SrMO₃ with 4 Hf for M in 8 formula units, with its cations in a quasi-random order, stress-free: M changes", "perovskite SrZrO₃ with n times 1 Hf for Zr, with its cations in a quasi-random order, stress-free: the share changes", "perovskite SrZrO₃ with 4 M for Zr in 8 formula units, with its cations in a quasi-random order, stress-free: M changes", "perovskite AZrO₃ with 4 Hf for Zr in 8 formula units, with its cations in a quasi-random order, stress-free: A changes"], "method": "Plane-wave PAW DFT in VASP 6.6.1 (a patched build, r10), at 0 K and without spin, in a neutral periodic cell, Sr₈Zr₄Hf₄O₂₄. It has a cutoff of 600 eV, mostly the GW potentials, a correction for Pulay stress, and 8 k-points, moved a quarter of a step off Γ. Its cations' order is the one in that cell whose pair correlations are nearest to a random alloy's. The learned potential PET-MAD searched for distortions from 34 shaken starts, and PBEsol relaxed its lowest minimum. As the cell repeats, its added Hf atoms form an endless network of sites under 4 Å apart. Each functional relaxed the atoms and the lattice itself, and went on downhill wherever a vibration at Γ was unstable, alone or with a strain, whose stiffness was taken from the learned potential. So only distortions with this cell's period were tried. Each other phase has its own search and relaxations, in a cell and on a k-mesh of its own. HSE06's energies are for the r²SCAN+rVV10 structures, as PBEsol's on a fine k-mesh plus the hybrid's change from it on a coarse one.", "definitions": "A formula unit is that of the undoped host, SrZrO₃, with its share of any added or missing atoms. Energies have no zero-point or thermal part, and no surfaces. A cell's framework is the bonds of the cations on Zr's sites, up to 1.3 times each one's mean length. The cell counts as its phase while it keeps most of the ideal framework's bonds, gains few others, and keeps roughly its shape, so it may be tilted, distorted, or rebuilt around a dopant. Coordinations are Hoppe's effective ones. Other compounds of these elements, which weren't tried, may lie lower.", "known_errors": ["These energies have no check against measurements for such oxides.", "In four cases, finer k-meshes moved these energies by up to 1.5 meV per formula unit (6% of that difference), and HSE06's by up to 4 meV (1% of that one).", "A doped cell is one arrangement, and not an average over them. So the arrangement, and the cell's shape, can decide the sign of a change, and of a trend with the share.", "The learned potential slightly favours polar forms. Of the first 135 cells that were searched again from another seed, two ended lower, by 1 and 4 meV per formula unit. "], "a_formula_unit_could_split_into": {"perovskite SrZrO₃": 0.5, "perovskite SrHfO₃": 0.5}, "its energy over the compounds into which it could split, in meV per formula unit": {"r²SCAN+rVV10": 1.9, "PBEsol": 0.8, "LDA": 0.9, "HSE06": -0.1, "methods_agree_on_the_sign": "too close to tell"}, "each_phase_in_r²SCAN+rVV10": {"perovskite": {"space_group": "P-1", "a_b_c_A": [4.09, 4.09, 4.083], "volume_per_formula_unit_A3": 68.3, "mean_bond_A_and_coordination": {"Sr": [2.679, 8.0], "Zr": [2.094, 6.0], "Hf": [2.081, 6.0]}, "framework's_bonds": {"ideal": 48, "lost": 0, "new": 0}, "largest_shift_from_an_ideal_site_A": 0.46, "HSE06_gap_eV": 5.55}, "perovskite SrZrO₃": {"space_group": "Pnma", "a_b_c_A": [4.103, 4.103, 4.095], "volume_per_formula_unit_A3": 68.93, "mean_bond_A_and_coordination": {"Sr": [2.671, 7.8], "Zr": [2.097, 6.0]}, "framework's_bonds": {"ideal": 24, "lost": 0, "new": 0}, "largest_shift_from_an_ideal_site_A": 0.45, "HSE06_gap_eV": 5.35}, "perovskite SrHfO₃": {"space_group": "Pnma", "a_b_c_A": [4.078, 4.078, 4.071], "volume_per_formula_unit_A3": 67.69, "mean_bond_A_and_coordination": {"Sr": [2.687, 8.2], "Hf": [2.078, 6.0]}, "framework's_bonds": {"ideal": 24, "lost": 0, "new": 0}, "largest_shift_from_an_ideal_site_A": 0.41, "HSE06_gap_eV": 5.86}}, "run_times": ["a search with the learned potential PET-MAD, 3 runs (20 to 40 atoms): 61 to 113 s each on 16 vCPUs (AMD EPYC, Intel Xeon).", "PBEsol relaxation in VASP, 2 runs (40 atoms): 347 to 396 s each on 32 vCPUs (AMD EPYC).", "PBEsol forces on displaced atoms in VASP, 8 runs (40 atoms): 921 to 2,063 s each on 32 vCPUs (AMD EPYC, Intel Xeon).", "r²SCAN+rVV10 relaxation in VASP (40 atoms): 1,737 s on 32 vCPUs (AMD EPYC).", "PBEsol permittivity and Born charges by perturbation theory in VASP, 2 runs (40 atoms): 1,740 to 1,812 s each on 32 vCPUs (AMD EPYC).", "r²SCAN+rVV10 forces on displaced atoms in VASP, 9 runs (40 atoms): 557 to 1,375 s each on 32 vCPUs (AMD EPYC, Intel Xeon).", "r²SCAN+rVV10 relaxation under constant forces in VASP (40 atoms): 879 s on 32 vCPUs (Intel Xeon).", "r²SCAN+rVV10 levels on a fine mesh in VASP (40 atoms): 866 s on 32 vCPUs (AMD EPYC).", "PBEsol relaxation under constant forces in VASP (40 atoms): 303 s on 32 vCPUs (AMD EPYC).", "PBEsol levels on a fine mesh in VASP, 2 runs (40 atoms): 467 to 596 s each on 32 vCPUs (AMD EPYC, Intel Xeon).", "LDA relaxation in VASP (40 atoms): 359 s on 32 vCPUs (AMD EPYC).", "LDA forces on displaced atoms in VASP, 5 runs (40 atoms): 335 to 3,179 s each on 32 vCPUs (AMD EPYC, Intel Xeon).", "LDA permittivity and Born charges by perturbation theory in VASP (40 atoms): 1,618 s on 32 vCPUs (AMD EPYC).", "LDA relaxation under constant forces in VASP (40 atoms): 252 s on 32 vCPUs (AMD EPYC).", "LDA levels on a fine mesh in VASP (40 atoms): 634 s on 32 vCPUs (AMD EPYC).", "HSE06 single point in VASP, 3 runs (20 to 40 atoms): 479 to 1,385 s each on 32 vCPUs (AMD EPYC, Intel Xeon).", "dielectric-dependent hybrid single point in VASP (40 atoms): 1,389 s on 32 vCPUs (Intel Xeon).", "PBEsol relaxation in VASP, 4 runs (20 atoms): 110 to 218 s each on 16 vCPUs (AMD EPYC, Intel Xeon).", "PBEsol forces on displaced atoms in VASP, 4 runs (20 atoms): 451 to 791 s each on 16 vCPUs (AMD EPYC, Intel Xeon).", "r²SCAN+rVV10 relaxation in VASP, 2 runs (20 atoms): 877 to 967 s each on 16 vCPUs (AMD EPYC).", "PBEsol permittivity and Born charges by perturbation theory in VASP, 2 runs (20 atoms): 544 to 721 s each on 16 vCPUs (AMD EPYC).", "r²SCAN+rVV10 forces on displaced atoms in VASP, 4 runs (20 atoms): 690 to 811 s each on 16 vCPUs (AMD EPYC, Intel Xeon).", "LDA relaxation in VASP, 2 runs (20 atoms): 265 to 301 s each on 16 vCPUs (AMD EPYC).", "LDA forces on displaced atoms in VASP, 5 runs (20 atoms): 120 to 689 s each on 16 vCPUs (AMD EPYC).", "PBEsol levels on a fine mesh in VASP, 2 runs (20 atoms): 223 to 229 s each on 16 vCPUs (AMD EPYC)."]}